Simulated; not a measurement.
{"formula": "SbSiSe3", "space_group": "R-3", "property": "Seebeck coefficient against doping and temperature", "of": {"carriers": "electrons"}, "method": {"name": "Boltzmann equation at a constant relaxation time, on HSE06's bands with spin–orbit coupling, as our own script fitted them to its levels and r²SCAN's", "program": "The DFT code and BoltzTraP2 26.3.1", "known_error": "In our tests on 16 doped crystals with gaps under 1 eV in r²SCAN, it missed 66 measured coefficients by 20 μV/K in the median, and nine in ten by under 70."}, "notes": ["BoltzTraP2 interpolated the bands from 220 k-points that symmetry leaves distinct, and misses further points near the edges by about 1 meV.", "Each mass is that of one parabolic band with as many electrons and the same conductivity or Seebeck coefficient. Those are of the electrons alone, and count the undoped crystal's own among them.", "The values without an axis are for grains of all orientations side by side.", "While one sign of carrier conducts, the coefficient depends on how the relaxation time changes with energy, and not on its length. The second set of values has scattering in proportion to the density of states, which in doped crystals missed measurements by more, nearly always falling short, and sometimes had the wrong sign.", "Doping only moves the Fermi level in the static crystal's bands, which is crude at 10²¹ per cm³. Phonon drag and polarons are left out, and whether the crystal can be so doped or so heated isn't calculated.", "The remaining notes are on the crystal's structure and ground state.", "Without spin–orbit coupling, a narrow gap in r²SCAN+rVV10 of a compound of Sb, Te, Hg or Tl can be too wide as well as too narrow."], "caution": "Some of these results are doubtful; see the notes after them.", "structure": {"cell": {"a": 6.701, "c": 20.375}, "sites": [["Sb", "6c", 0, 0, 0.1663], ["Si", "6c", 0, 0, 0.4439], ["Se", "18f", 0.0004, 0.3259, 0.5902]], "relaxed_in": "r²SCAN+rVV10", "starting_structure": "a guess, made by putting other elements into a known structure and scaling its cell"}, "values": {"net_doping_per_cm3": [1e+18, 1e+19, 1e+20, 1e+21], "seebeck_coefficient_microvolt_per_K": {"300 K": [-290, -122, -59, -53], "600 K": [-405, -223, -135, -86], "900 K": [-504, -336, -202, -106]}, "seebeck_coefficient_with_scattering_by_density_of_states_microvolt_per_K": {"300 K": [-233, -74, 21, -3], "600 K": [-324, -140, -3, 39], "900 K": [-396, -209, -48, 46]}, "seebeck_coefficient_by_axis_microvolt_per_K": {"a": {"300 K": [-292, -123, -58, -53], "600 K": [-406, -225, -132, -85], "900 K": [-511, -335, -199, -103]}, "c": {"300 K": [-280, -110, -74, -49], "600 K": [-393, -215, -156, -94], "900 K": [-457, -345, -224, -121]}}, "conductivity_over_relaxation_time_1e18_per_ohm_m_s": {"300 K": [0.14, 1.3, 9.0, 46], "600 K": [0.12, 1.1, 7.8, 42], "900 K": [0.088, 0.81, 6.3, 36]}, "conductivity_over_relaxation_time_by_axis_1e18_per_ohm_m_s": {"a": {"300 K": [0.18, 1.7, 12, 59], "600 K": [0.16, 1.5, 10, 53], "900 K": [0.11, 1.1, 8.2, 46]}, "c": {"300 K": [0.062, 0.54, 2.8, 21], "600 K": [0.047, 0.43, 2.8, 19], "900 K": [0.035, 0.31, 2.4, 16]}}, "undoped_seebeck_coefficient_microvolt_per_K": {"600 K": -345, "900 K": -177}, "undoped_seebeck_coefficient_with_scattering_by_density_of_states_microvolt_per_K": {"600 K": -704, "900 K": -447}, "undoped_seebeck_coefficient_by_axis_microvolt_per_K": {"a": {"600 K": -569, "900 K": -340}, "c": {"600 K": 314, "900 K": 284}}, "undoped_conductivity_over_relaxation_time_1e18_per_ohm_m_s": {"600 K": 0.00067, "900 K": 0.021}, "undoped_conductivity_over_relaxation_time_by_axis_1e18_per_ohm_m_s": {"a": {"600 K": 0.00075, "900 K": 0.023}, "c": {"600 K": 0.00051, "900 K": 0.016}}, "undoped_carriers_of_each_sign_per_cm3": {"600 K": 3900000000000000.0, "900 K": 1.6e+17}, "fermi_level_above_the_conduction_band_bottom_eV": {"300 K": [-0.02, 0.07, 0.27, 0.44], "600 K": [-0.1, 0.03, 0.22, 0.43], "900 K": [-0.24, -0.06, 0.15, 0.4]}, "conductivity_mass_in_electron_masses": {"300 K": [0.2, 0.21, 0.31, 0.61], "600 K": [0.23, 0.25, 0.36, 0.68], "900 K": [0.33, 0.35, 0.45, 0.78]}, "seebeck_mass_in_electron_masses": {"300 K": [0.2, 0.21, 0.43, 1.8], "600 K": [0.25, 0.27, 0.57, 1.5], "900 K": [0.42, 0.45, 0.7, 1.3]}, "highest_power_factor_over_relaxation_time_1e10_W_per_m_K2_s": {"300 K": 15, "600 K": 34, "900 K": 44}, "doping_at_that_power_factor_per_cm3": {"300 K": 6e+20, "600 K": 7e+20, "900 K": 6e+20}, "seebeck_coefficient_at_that_power_factor_microvolt_per_K": {"300 K": -69, "600 K": -105, "900 K": -133}, "with_a_coefficient_of_at_least_100_microvolt_per_K": {"highest_power_factor_over_relaxation_time_1e10_W_per_m_K2_s": {"300 K": 2.0}, "doping_at_that_power_factor_per_cm3": {"300 K": 8e+18}, "seebeck_coefficient_at_that_power_factor_microvolt_per_K": {"300 K": -133}}, "gap_of_these_bands_eV": 0.89}, "ground_state": {"method": "r²SCAN+rVV10", "program": "dft", "energy_above_hull_meV_per_atom": 24, "magnetic_order": "none"}, "notes_on_the_results": {"notes": ["The bands are r²SCAN's, corrected by a fit to HSE06's own levels at 34 k-points. Near the edges the fit misses a point that is left out of it by about 1 meV, on average.", "The bands have a gap of 0.89 eV, against a gap of 0.67 eV in r²SCAN with spin–orbit coupling. HSE06 was made self-consistent on a thin k-mesh, which can widen a narrow gap by about 0.05 eV.", "Within 0.3 eV of their bottom, the conduction bands have minima at the zone-boundary point k = (0, 0, 1.5) (one valley). Here k is in the reciprocal axes of the conventional cell. Valleys with a barrier of under 15 meV between them count as one.", "The undoped crystal's own electrons and holes change the coefficient by 10 μV/K or more up to 10¹⁸ per cm³ at 900 K, and the second set's often at heavier doping and lower temperature too. Those values hang on the gap, and on giving electrons and holes the same relaxation time.", "The undoped values hang on the gap, and the coefficient above all on the assumption that electrons and holes have the same relaxation time. At 600 K they hold only for a perfect crystal, since a real one's defects can outnumber so few carriers. At 300 K the gap is too wide for the sums to give them.", "The highest power factor is sought among the dopings of 10¹⁷ to 10²¹ per cm³ that give the coefficient the carriers' own sign, and leave the Fermi level within 0.5 eV of the gap. At 300 K its coefficient is under 100 μV/K in size, so the carriers' own conduction of heat would leave a poor thermoelectric."]}, "run_times": {"this_property": ["r²SCAN single point, 2 runs (10 atoms): 8 s (50 k-points) and 17 s (196 k-points) on 4 vCPUs (AMD EPYC).", "r²SCAN single point with band energies (10 atoms, 98 k-points, bands at 90 k-points): 10 s on 16 vCPUs (AMD EPYC).", "r²SCAN single point with band energies (10 atoms, 98 k-points, bands at 26 k-points): 13 s on 4 vCPUs (AMD EPYC).", "r²SCAN+SOC single point with band energies, 6 runs (10 atoms, 81 k-points): from 11 s (bands at 4 k-points) to 42 s (bands at 97 k-points) on 16 vCPUs (AMD EPYC), summing to 2.4 min.", "Gaussian-process model of a hybrid's correction to the bands, 3 runs: 1 to 2 s each on 4 vCPUs (AMD EPYC), summing to 5 s.", "HSE06+SOC single point with band energies, 2 runs (10 atoms, 16 k-points, light settings): 2.2 min (bands at 12 k-points) and 3.4 min (bands at 18 k-points) on 16 vCPUs (AMD EPYC).", "BoltzTraP2, band interpolation and Boltzmann transport (10 atoms, 5 bands, 220 irreducible k-points): 6 s on 4 vCPUs (AMD EPYC).", "BoltzTraP2, band interpolation and search for valleys (10 atoms, 5 bands, 220 irreducible k-points): 3 s on 4 vCPUs (AMD EPYC).", "Together these used 2.2 vCPU-hours."]}}